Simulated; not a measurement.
{"formula": "VW3P8", "space_group": "Cm", "property": "magnetic ground state among collinear orders", "method": {"name": "r²SCAN", "program": "dft", "known_error": "On metals of V to Ni other than oxides and halides in our tests, it told rightly whether a magnet has a net moment or is an antiferromagnet in 82 of 96, made strong magnets' net moments 14% too large on average, and gave moments to 13 of 22 that have no magnetic order. Its competing phases and elements may have used any of our builds. Put on one zero, their energies agreed within 0.13 meV per atom in nine of ten, but about one magnetic run in fifty ended in another state."}, "notes": ["The moments are spins alone, and a site's is that within a sphere whose radius is about 0.4 of its atom's shortest bond.", "A label such as W1 counts that element's sites, in the structure's order.", "The values with spin–orbit coupling rest on a further run, with no atom moved and the spins started along c. All the others leave it out.", "The polarisation is averaged over about 0.1 eV.", "Moments that are too large can reverse the polarisation's sign, as they do in iron.", "In our tests r²SCAN made most magnetic metals' net moments too large, a few by over half. A weak moment can be several times too large, and even a large one may not be real."], "caution": "Some of these results are doubtful; see the notes after them.", "structure": {"cell": {"a": 8.482, "b": 3.175, "c": 12.96, "beta": 95.67}, "sites": [["V", "2a", 0, 0, 0], ["W", "2a", 0.1169, 0, 0.8001], ["W", "2a", 0.5042, 0, 0.503], ["W", "2a", 0.6112, 0, 0.2938], ["P", "2a", 0.1778, 0, 0.1572], ["P", "2a", 0.2082, 0, 0.4481], ["P", "2a", 0.4108, 0, 0.8555], ["P", "2a", 0.4317, 0, 0.1305], ["P", "2a", 0.6852, 0, 0.6644], ["P", "2a", 0.7066, 0, 0.9502], ["P", "2a", 0.9074, 0, 0.3464], ["P", "2a", 0.9363, 0, 0.6377]], "relaxed_in": "r²SCAN", "starting_structure": "a guess, made by putting other elements into another crystal's structure, and relaxing or resizing it with learned potentials"}, "values": {"magnetic_order": "ferromagnetic", "kind_of_order_is_decided_in_this_method": false, "net_moment_μB_per_formula_unit": 0.56, "magnetisation_T": 0.038, "site_moments_μB": {"V": 0.42, "W1": 0.1}, "spin_polarisation_at_fermi_level_percent": 12, "with_spin_orbit": {"sizes_of_spin_moments_μB": {"V": 0.43}, "net_spin_moment_μB_per_formula_unit": 0.58}, "without_it_on_the_same_k_points": {"sizes_of_spin_moments_μB": {"V": 0.44}, "net_spin_moment_μB_per_formula_unit": 0.59}, "list_of_orders": [{"order": "parallel spins", "energy_meV_per_magnetic_atom": 0}, {"order": "spins opposed in none of the V–V pairs at 4.53 Å and all at 12.96 Å", "energy_meV_per_magnetic_atom": 2.4}, {"order": "spins opposed in all of the V–V pairs at 4.53 Å and all at 12.96 Å (0.3 μB on V)", "energy_meV_per_magnetic_atom": 7.6}, {"order": "spins opposed in all of the V–V pairs at 4.53 Å and none at 12.96 Å (0.3 μB on V)", "energy_meV_per_magnetic_atom": 7.9}]}, "ground_state": {"method": "r²SCAN", "program": "dft", "energy_above_hull_meV_per_atom": 22}, "notes_on_the_results": {"notes": ["By their coarse meshes of k-points, the list's energies can be several meV off.", "The magnetic order is undecided, since the lowest states are too close to rank with confidence. One of them has opposed spins and no net moment, and the values are for another. DFT often gives a metal weak moments that the real one lacks, so this one's may not be real.", "This is the lowest state found from eight collinear starts. The list's distances and energies, per V, are from rougher runs with fewer k-points, on the structure relaxed from parallel spins. With the full k-points, and relaxed only where that promised a gain, the best other state lies 1.6 meV per V higher. The list leaves out the state without moments, which lies at +10.2."]}}